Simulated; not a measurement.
{"property": "nucleation of a metal on a surface: a small cluster, flat against heaped", "metal": "Mo", "atoms": 5, "substrate": "bare AlN(10-10)", "series": ["Mo clusters on bare AlN(10-10), by the number of atoms", "Clusters of 5 atoms on bare AlN(10-10), by the metal", "Clusters of 5 Mo atoms, by the substrate"], "slab": "The slab was cut from the bulk crystal, with 4 bilayers and a bare, relaxed back. The lowest 2 are held. Its cell has 96 atoms.", "method": "Plane-wave PAW DFT, with a dipole correction, a 2×2 k-mesh and 0.03 eV of Gaussian smearing, from which the energies are extrapolated to none. r²SCAN+rVV10 (cutoff 510 eV) chose the structures. PBEsol (510 eV) and rev-vdW-DF2 (510 eV) relaxed those again wherever they give a value, with no wider search. All are on r²SCAN+rVV10's lattice. In the DFT code each final energy had a search for lower electronic states with collinear spins, which doesn't try every magnetic order. There is no spin–orbit, zero-point or thermal term, and no vibrations were calculated. The free atom is in each method's lowest state, which needn't be the real atom's.", "search": "The learned potentials PET-MAD-S v1.6.0 and PET-OMat-S v1.0.0 (with D3) and a third one relaxed 470 random, grown and altered starts, and any that split or came within 4.3 Å of its periodic image was dropped. r²SCAN+rVV10 at 450 eV on a 1×1 k-mesh shifted off Γ began to relax 22 of their low structures, and went on with 5, of which 2 had the full settings. A potential also chose some of the relaxations' steps, but every structure here ends on DFT's own forces (at most 0.06 eV/Å, or 0.08 in the other relaxed methods).", "definitions": "A cluster is heaped if an atom sits on top of others, or stands over 1.2 Å above one and clearly further from the slab, so an upright one counts. Any other is called flat, and can be tilted, puckered or even three-dimensional. Either may be a saddle. One under which a bond of the slab has parted counts apart, as reacted. Reactions, alloying and defects weren't searched for. But for their difference, the energies are of the lower of flat and heaped, and a positive binding is a gain.", "known_errors": "This method missed our own marks against measurements. In r²SCAN+rVV10, dimers' binding on metals had a median error of 47% (0.09 eV; always guessing the measured median gives 34%), too strong in 6 of 14, with the right sign in 10 of 11 changes over 0.1 eV. Lone atoms' binding, nearly all on metals, had a median error of 26% (0.53 eV; always guessing the measured median gives 15%), too strong in 21 of 26, with the right sign in 48 of 62 changes over 0.1 eV. Whether the flat cluster of six is the lower gave the observed wetting in 50 of 59 pairs, and wrongly said 'wets' in 9 and 'does not wet' in 0, while guessing that metals alone are wetted gets 50. No nitride, silica or passivated face was among these. A search of twice the effort from another seed, on 25 random pairs of this sort, ended over 0.1 eV lower for 8 of 129 structures and as much higher for 1 (by at most 1.2 eV, or 11% of that one's binding against free atoms). It found 6 forms that the first hadn't, and missed 3. With a denser mesh (and a metal one layer thicker) or a wider sheet, the binding per atom of 12 clusters of four against free atoms moved by at most 0.09 eV (2%). Heaped less flat moved by at most 0.11 eV (10% of its mean size), but for one case whose new search missed the lowest heap, by 2.0 eV.", "doubts": ["Some of these results are doubtful; see the notes after them."], "energies_eV": {"heaped less flat, for the whole cluster (positive if flat is lower)": {"r²SCAN+rVV10": 1.16, "PBEsol": 1.02, "rev-vdW-DF2": 0.94}, "binding per atom, against lone adatoms": {"r²SCAN+rVV10": 1.73, "PBEsol": 2.07, "rev-vdW-DF2": 2.01}, "binding of the last atom, against a lone adatom": {"r²SCAN+rVV10": 2.47, "PBEsol": 2.86, "rev-vdW-DF2": 2.83}, "energy per atom over the bulk metal": {"r²SCAN+rVV10": 2.07, "PBEsol": 2.11, "rev-vdW-DF2": 1.99}, "binding per atom, against free atoms": {"r²SCAN+rVV10": 3.92, "PBEsol": 5.01, "rev-vdW-DF2": 4.77}, "binding against two clusters, of 3 and 2 atoms": {"r²SCAN+rVV10": 2.31, "PBEsol": 2.37, "rev-vdW-DF2": 2.2}}, "agreement_on_the_sign": {"heaped less flat, for the whole cluster (positive if flat is lower)": "all 3 methods agree", "binding per atom, against lone adatoms": "all 3 methods agree"}, "structures_in_r²SCAN+rVV10": {"surface_cell_ang": [[10.56, 0.0], [-4.69, 8.77]], "flat": {"shape": "planar", "raised_atoms": 0, "distances_between_neighbours_ang": [2.11, 2.14, 2.63, 2.64, 2.67, 2.7], "each_atom's_nearest_in_the_slab_ang": ["N 2.01", "Al 2.73, Al 2.78", "N 2.09", "N 2.01", "N 2.08"], "heights_over_the_clean_slab's_highest_atom_but_H_ang": [1.85, 2.42, 1.99, 1.85, 1.97], "largest_move_of_a_slab_atom_but_H_ang": 0.36, "bader_charge_e": 0.58, "atoms'_Hirshfeld_moments_muB": [-0.5, 1.9, -0.4, 0.3, 1.2], "moment_of_the_cell_muB": 2.0, "highest_filled_and_lowest_empty_level_on_the_mesh_from_the_vacuum_eV": [-4.05, -3.63], "binding_within_the_cluster_lifted_off_and_frozen_eV": 8.24, "binding_of_that_frozen_cluster_to_the_slab_eV": 11.36, "distance_to_its_periodic_image_ang": 5.2, "atoms_from_its_middle_ang": ["Mo -2.07 1.60 -0.16", "Mo 0.05 0.03 0.40", "Mo 2.04 -1.63 -0.03", "Mo -0.18 2.60 -0.16", "Mo 0.17 -2.60 -0.05"], "nearest_slab_atoms_ang": ["N -2.33 1.11 -2.09", "N 0.36 2.54 -2.10", "N 0.01 -3.30 -2.00", "N 2.70 -1.83 -2.00", "Al 1.22 0.84 -1.93", "Al -1.38 -0.55 -1.91", "Al -1.28 2.38 -2.94", "Al 1.06 -2.02 -2.90", "Al 3.57 -3.51 -1.93", "Al 0.92 -4.94 -1.95", "Al 1.49 3.84 -2.81", "Al -4.04 0.88 -2.81", "N 0.18 -0.37 -2.95"]}, "heaped": {"shape": "three-dimensional", "raised_atoms": 1, "distances_between_neighbours_ang": [2.09, 2.24, 2.35, 2.37, 2.84, 2.93, 3.04, 3.07], "each_atom's_nearest_in_the_slab_ang": ["N 2.19", "N 2.26", "Al 4.21", "N 2.16", "N 2.24"], "heights_over_the_clean_slab's_highest_atom_but_H_ang": [2.07, 1.9, 3.74, 2.05, 1.88], "largest_move_of_a_slab_atom_but_H_ang": 0.31, "bader_charge_e": 0.68, "atoms'_Hirshfeld_moments_muB": [-1.3, -0.3, 0.1, 1.3, 0.2], "moment_of_the_cell_muB": 0.0, "highest_filled_and_lowest_empty_level_on_the_mesh_from_the_vacuum_eV": [-3.81, -3.31], "binding_within_the_cluster_lifted_off_and_frozen_eV": 9.48, "binding_of_that_frozen_cluster_to_the_slab_eV": 8.96, "distance_to_its_periodic_image_ang": 6.9, "atoms_from_its_middle_ang": ["Mo 0.12 1.92 -0.25", "Mo -0.33 -1.76 -0.42", "Mo 0.27 -0.38 1.41", "Mo -1.73 0.94 -0.28", "Mo 1.66 -0.73 -0.45"], "nearest_slab_atoms_ang": ["N -2.36 1.16 -2.33", "N 0.34 2.60 -2.32", "N 2.65 -1.72 -2.20", "N -0.06 -3.15 -2.19", "Al -1.47 -0.46 -2.48", "Al 1.20 0.97 -2.47", "Al 1.04 -1.95 -3.18", "Al -1.32 2.46 -3.15", "N 0.16 -0.30 -3.37"]}}, "lone_adatom": {"binding_against_the_free_atom_eV": {"r²SCAN+rVV10": 2.19, "PBEsol": 2.94, "rev-vdW-DF2": 2.76}, "in_r²SCAN+rVV10": {"each_atom's_nearest_in_the_slab_ang": ["N 2.11, N 2.11"], "heights_over_the_clean_slab's_highest_atom_but_H_ang": [1.53], "largest_move_of_a_slab_atom_but_H_ang": 0.3, "bader_charge_e": 0.19, "atoms'_Hirshfeld_moments_muB": [2.3], "moment_of_the_cell_muB": 2.0, "highest_filled_and_lowest_empty_level_on_the_mesh_from_the_vacuum_eV": [-3.8, -2.63]}}, "free_atom's_unpaired_electrons": {"r²SCAN+rVV10": 6.0, "PBEsol": 6.0, "rev-vdW-DF2": 6.0, "HSE06+D3(BJ)": 6.0}, "bulk_metal_cohesive_energy_eV": {"r²SCAN+rVV10": 5.99, "PBEsol": 7.12, "rev-vdW-DF2": 6.76}, "clean_slab_in_r²SCAN+rVV10": {"band_edges_from_the_vacuum_on_a_2x2_mesh_through_Gamma_eV": [-5.83, -2.68]}, "other_runs": "Those of the lone adatom, the clean slab and the other references are in this pair's record of two atoms, and each smaller cluster's in its own.", "notes_on_the_results": {"doubts": ["With 5 Mo a learned potential gave a lower structure that came too near its periodic image, such as an endless chain, so a larger cell may hold a lower and longer shape.", "The program questioned the state or energy of the heaped cluster of 4 in HSE06+D3(BJ) (dispersion_reference_change)."]}, "run_times": ["relaxations with a learned potential, and not DFT, 5 runs (101 atoms): 1 to 32 s each on one shared H100.", "search for a cluster's structures on the learned potential PET-MAD-S v1.6.0 (101 atoms): 755 s on 8 vCPUs (AMD EPYC).", "search for a cluster's structures on the learned potential PET-OMat-S v1.0.0 (101 atoms): 760 s on 8 vCPUs (AMD EPYC).", "r²SCAN+rVV10 points of a first look at a cluster, in the DFT code, 11 runs (101 atoms): 214 to 418 s each on 8 vCPUs (AMD EPYC, Intel Xeon).", "r²SCAN+rVV10 points of a first look at a cluster (first steps chosen on PET-MAD-S v1.6.0, corrected to them), in the DFT code, 5 runs (101 atoms): 282 to 569 s each on 8 vCPUs (AMD EPYC, Intel Xeon).", "r²SCAN+rVV10 points of a first look at a cluster (first steps chosen on PET-OMat-S v1.0.0, corrected to them), in the DFT code, 6 runs (101 atoms): 266 to 731 s each on 8 vCPUs (AMD EPYC, Intel Xeon).", "r²SCAN+rVV10 points that relax a cluster (first steps chosen on PET-OMat-S v1.0.0, corrected to them), in the DFT code, 2 runs (101 atoms): 270 to 354 s each on 8 vCPUs (AMD EPYC).", "r²SCAN+rVV10 points that relax a cluster (first steps chosen on PET-MAD-S v1.6.0, corrected to them), in the DFT code, 2 runs (101 atoms): 291 to 423 s each on 8 vCPUs (AMD EPYC).", "r²SCAN+rVV10 points that relax a cluster, in the DFT code (101 atoms): 261 s on 8 vCPUs (AMD EPYC).", "r²SCAN+rVV10 points that relax a cluster, with the search for lower states, in the DFT code (101 atoms): 925 s on 16 vCPUs (AMD EPYC).", "r²SCAN+rVV10 points that relax a cluster, with the search for lower states (first steps chosen on PET-MAD-S v1.6.0, corrected to them), in the DFT code (101 atoms): 383 s on 16 vCPUs (AMD EPYC).", "PBEsol points that relax a cluster, with the search for lower states, in the DFT code (101 atoms): 290 s on 16 vCPUs (Intel Xeon).", "rev-vdW-DF2 points that relax a cluster, with the search for lower states, in the DFT code (101 atoms): 331 s on 16 vCPUs (AMD EPYC).", "r²SCAN+rVV10 single points of a cluster lifted off its slab, with the search for lower states, in the DFT code, 2 runs (5 atoms): 368 to 529 s each on 8 vCPUs (AMD EPYC).", "PBEsol points that relax a cluster, with the search for lower states (first steps chosen on PET-MAD-S v1.6.0, corrected to them), in the DFT code (101 atoms): 188 s on 16 vCPUs (AMD EPYC).", "rev-vdW-DF2 points that relax a cluster, with the search for lower states (first steps chosen on PET-MAD-S v1.6.0, corrected to them), in the DFT code (101 atoms): 548 s on 16 vCPUs (AMD EPYC)."]}